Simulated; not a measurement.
{"formula": "Hf5In2C3", "space_group": "R-3m", "property": "orbital make-up of the electronic states", "method": {"name": "r²SCAN, with Löwdin's projections of the states", "program": "our DFT code", "known_error": "In our tests on 61 crystals, our DFT code and VASP agreed within 0.05 eV on a centre and 1 point on a share nine times in ten, but another choice of orbitals often changes a share by 10 to 60% of itself, and typically moves a centre by 0.1 eV, or by 0.3 for an early metal's d and 0.7 for a metal's p."}, "notes": ["Our DFT code projects the states on free atoms' orbitals, made orthogonal by Löwdin's method, and our own script averages over energy, so counts and shares are approximate.", "A shell's centre is the mean energy of the middle 80% of its filled states, over all its element's atoms, and its marks are the means around their 10% and 90% points. Its count includes its share of the bonds, so a formally empty shell has one too.", "Energies are from the Fermi level, and states are counted down to −17 eV. A shell may have gaps between its marks, so its centre is a mean and needn't be a level. Weight in a distant band can pull a mark far out, and the centre too.", "Densities of states are of both spins, and are converged to about 5%, except beside narrow peaks and in dips. Those at the Fermi level are averaged over about 0.1 eV, so beside a steep edge they take in its tail.", "The rest of the states lies in shells that aren't named, such as most elements' outer s, or in no orbital, as between the atoms. Most metals' empty p shells aren't projected on, so their neighbours' counts and shares take in part of that weight.", "These states are calculated without spin–orbit coupling, which would split Hf 5d and In 5p."], "structure": {"cell": {"a": 3.314, "c": 52.266}, "sites": [["Hf", "3a", 0, 0, 0], ["Hf", "6c", 0, 0, 0.1901], ["Hf", "6c", 0, 0, 0.285], ["In", "6c", 0, 0, 0.096], ["C", "3b", 0, 0, 0.5], ["C", "6c", 0, 0, 0.3599]], "relaxed_in": "r²SCAN", "starting_structure": "a guess, made by putting other elements into another crystal's structure, and relaxing or resizing it with learned potentials"}, "values": {"filled_shells": {"Hf 5d": {"electrons_per_atom": 2.9, "centre_eV": null, "lower_mark_eV": null, "upper_mark_eV": -0.7}, "In 5s": {"electrons_per_atom": 1.1, "centre_eV": -5.43, "lower_mark_eV": -8.1, "upper_mark_eV": -2.3}, "In 5p": {"electrons_per_atom": 2.3, "centre_eV": -2.56, "lower_mark_eV": -6.7, "upper_mark_eV": -0.8}, "C 2p": {"electrons_per_atom": 3.3, "centre_eV": -3.5, "lower_mark_eV": -5.3, "upper_mark_eV": -2.2}}, "states_at_the_fermi_level_per_eV_per_atom": 0.21, "mean_states_per_eV_per_atom_in_ranges_from_the_fermi_level": {"−1.5 to 0 eV": 0.44, "−0.3 to 0 eV": 0.26, "0 to 0.3 eV": 0.2, "0 to 1.5 eV": 0.28}, "shares_at_the_fermi_level_percent": {"Hf 5d": 77, "In 5p": 12, "C 2p": 5, "In 5s": 3, "the rest": 4}, "states_at_the_fermi_level_per_eV_per_atom_of_its_element": {"Hf 5d": 0.33, "In 5s": 0.029, "In 5p": 0.12, "C 2p": 0.036}}, "ground_state": {"method": "r²SCAN", "program": "our DFT code", "energy_above_hull_meV_per_atom": 0, "magnetic_order": "none"}, "notes_on_the_results": {"notes": ["Part of Hf 5d lies far down, among the s bands, which pull its lower mark down to −8.6 eV, and can pull its centre too, which comes out at −3.02 eV, so neither is given as a value.", "Within 1.5 eV of the Fermi level the density of states, per eV and atom and averaged over about 0.1 eV, is highest (0.79) at the lower end of that range. Within 1.5 eV of the Fermi level it is lowest (0.20) at +0.15 eV."]}, "run_times": {"this_property": ["Our DFT code, r²SCAN single point with density of states (10 atoms, 12×12×12 k-mesh, 23×23×23 k-mesh for the density of states): 99 s on 16 vCPUs (AMD EPYC)."]}}